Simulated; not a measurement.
{"material": "Pm-3m ZrRu(100) on Pbcn Rh₂O₃(100)", "family": "metals on semiconductors and insulators", "design": {"substrate": "Rh2O3", "film": "ZrRu", "fit": 1}, "method": "One abrupt interface between two stoichiometric slabs in vacuum, at 0 K, with the film strained to the substrate. Each crystal was relaxed beforehand in r²SCAN+rVV10 in VASP. The learned potential PET-MAD ranked its faces and endings, and with D3 chose the arrangement, and but for a ferromagnet set the film's thinning and inner displacements and each slab's far face, which DFT holds as they are. r²SCAN+rVV10 in our DFT code (PAW, 480 eV, dipole correction) relaxed up to 6 Å on each side of the interface, and the same atoms of each slab alone, for up to three pairs of endings. The values are those of the pair with the highest work of separation less what its two cuts cost in the potential. Band edges are those of the unstrained bulk crystals in HSE06, plus any spin–orbit shift from r²SCAN in VASP, lined up by the atoms' potentials in each slab's middle, and followed to the interface along any field there.", "check_against_measurements": {"summary": "The barriers were compared with published measurements on 249 pairs, whatever face was measured and with a pair's two barriers related by its measured gap, and were 0.45 eV off for electrons and 0.53 for holes (root mean square), with the largest misses on wide gaps. Their differences between two substrates under one metal beat predicting none, though for electrons only narrowly without the gaps of over 5 eV, but those between two metals on one substrate didn't: they were 0.44 eV off against 0.38, though 70% of those measured at 0.2 eV or more had the right sign. The works were compared with those of 62 pairs, mostly from liquid drops on ceramics or glass and then raised by 28% (the median by which the solid metals' calculated surface energies exceed their liquids' measured surface tensions), and were 0.76 J/m² too high on average, most of all on nitrides, SiC and diamond, and their differences were worse than predicting none (1.04 against 0.54 J/m²). The dipole is unchecked. Where two metals' barriers were calculated to differ by 0.65 eV or more, the measured difference was typically a third of that, so a ranking of metals is the calculation's, and may not hold in real contacts. The 25 electron barriers that were calculated at 0.6 eV or less, with 1.5 eV or more for holes, were 0.5 eV too low on average. About a fifth of the library was added after this comparison: most of its magnets, ordered alloys and semimetals, every crystal of over 24 atoms, and those with Pr, Nd or a noble gas. Eleven electron barriers with those metals, seven of them Cr's, were then 0.77 eV off, or 0.43 without Cr on BN, which was 2.2 eV too low. Three more were stopped unfinished.", "properties": {"electron barrier": {"bar": "missed, with an error in a change of substrate of 0.63 eV, against a bar of 0.40 and 1.31 for predicting no change", "least_change_taken_as_resolved": "0.65 eV"}, "hole barrier": {"bar": "missed, with an error in a change of substrate of 0.80 eV, against a bar of 0.40 and 1.71 for predicting no change", "least_change_taken_as_resolved": "0.8 eV"}}, "failed": {"a barrier's change between two metals on one substrate": "an error of 0.44 eV, against a bar of 0.40 and 0.38 for predicting no change", "work of separation": "an error in a change of 1.04 J/m², against a bar of 0.45 and 0.54 for predicting no change"}}, "known_limit": "Against measurements of liquid metals on crystals with a gap, this method's works of separation did worse than predicting no change. They are those of ideal, clean faces, and can be many times the measured ones, above all on diamond, SiC and nitrides.", "warnings": ["Nothing tests whether the two crystals would react, or whether this interface could be grown. Other faces, endings or oxygen contents can give very different values."], "substrate": {"formula": "Rh2O3", "space_group": "Pbcn", "lattice_lengths_A": [7.244, 5.177, 5.38], "face": "(100)", "cells_in_the_ending": 1, "outer_planes_before_relaxing": "O₂, Rh₂ at 0.3 Å, O₂ at 1.1 Å, Rh₂ at 1.9 Å", "hse06_gap_eV": 2.56, "spin_orbit_coupling_included": true, "bare_ionisation_energy_eV": 6.06, "bare_electron_affinity_eV": 3.5}, "film": {"formula": "ZrRu", "space_group": "Pm-3m", "lattice_lengths_A": [3.254, 3.254, 3.254], "face": "(100)", "cells_in_the_ending": 1, "outer_planes_before_relaxing": "Zr, Ru at 1.6 Å", "bare_work_function_eV": 4.03}, "fit": "5 cells of ZrRu(100) on 2 of Rh₂O₃(100), with [02-1] along [011], in 55.7 Å² and 180 atoms; the film is strained by +4.6% and +0.6% in the plane and −0.9% along its normal", "values": {"electron_barrier_eV": 0.79, "hole_barrier_eV": 1.77, "work_of_separation_J_per_m2": 5.07, "shortest_distance_across_A": 2.1, "interface_dipole_eV": -0.26}, "standard_errors": {}, "definitions": {"electron_barrier_eV": "The substrate's conduction edge less the Fermi level.", "hole_barrier_eV": "The Fermi level less the substrate's valence edge.", "work_of_separation_J_per_m2": "The energy to part the interface into two relaxed slabs, with the film still strained.", "shortest_distance_across_A": "The shortest distance between an atom of the substrate and one of the film.", "interface_dipole_eV": "How far joining raises the film's levels against the substrate's, from where a common vacuum level puts them."}, "search": ["the learned potential PET-MAD, with D3's dispersion, relaxed 32 placings of 2 pairs of endings, and has a work of separation of 5.21 J/m² for this one", "Rh₂O₃ ends, before relaxing and in one cell of its face, in O₂, Rh₂ at 0.3 Å, O₂ at 1.1 Å, Rh₂ at 1.9 Å", "ZrRu ends, before relaxing and in one cell of its face, in Zr, Ru at 1.6 Å"], "other_endings": [], "bonding": "shortest distance across 2.10 Å (Zr–O, the film's atom first); contacts within 1.17 times their covalent radii and 0.7 Å of both atoms' shortest: Zr–O 14.4 per nm² at 2.10–2.35 Å, Zr–Rh 10.8 per nm² at 2.43–2.79 Å", "structure": {"cell_A": [[5.177, 5.38, 0.0], [-5.177, 5.38, 0.0], [0.0, 0.0, 50.4]], "symbols": "O O Rh Rh O O Rh Rh O O O O Rh Rh O O Rh Rh O O O O Rh Rh O O Rh Rh O O O O Rh Rh O O Rh Rh O O O O Rh Rh O O Rh Rh O O O O Rh Rh O O Rh Rh O O O O Rh Rh O O Rh Rh O O O O Rh Rh O O Rh Rh O O O O Rh Rh O O Rh Rh O O O O Rh Rh O O Rh Rh O O O O Rh Rh O O Rh Rh O O O O Rh Rh O O Rh Rh O O O O Rh Rh O O Rh Rh O O O O Rh Rh O O Rh Rh O O Ru Zr Ru Zr Ru Zr Ru Zr Ru Zr Ru Zr Ru Zr Ru Zr Ru Zr Ru Zr Ru Zr Ru Zr Ru Zr Ru Zr Ru Zr Ru Zr Ru Zr Ru Zr Ru Zr Ru Zr", "substrate_atoms": 140, "positions_from_the_learned_potential_A": [[0.54, 2.04, 6.74], [-0.54, 10.11, 6.74], [-3.96, 5.58, 7.07], [-1.22, 8.27, 7.07], [2.32, 4.04, 7.74], [-2.32, 6.73, 7.74], [3.86, 5.21, 8.56], [1.31, 2.52, 8.56], [-0.56, 8.65, 8.92], [0.55, 0.58, 8.92], [-2.05, 5.99, 10.34], [2.04, 3.3, 10.34], [-1.3, 7.9, 10.67], [1.3, 5.21, 10.67], [0.26, 1.34, 11.44], [-0.26, 9.41, 11.44], [1.3, 2.85, 12.21], [-1.3, 5.54, 12.21], [2.04, 4.77, 12.54], [-2.04, 7.46, 12.54], [0.55, 2.08, 13.97], [-0.55, 10.15, 13.97], [-3.88, 5.54, 14.29], [-1.29, 8.23, 14.29], [2.33, 4.04, 15.06], [-2.33, 6.73, 15.06], [3.88, 5.22, 15.84], [1.29, 2.53, 15.84], [-0.55, 8.68, 16.16], [0.55, 0.61, 16.16], [-2.04, 5.99, 17.59], [2.04, 3.3, 17.59], [-1.3, 7.91, 17.91], [1.3, 5.22, 17.91], [0.26, 1.34, 18.68], [-0.26, 9.42, 18.68], [1.3, 2.85, 19.46], [-1.3, 5.54, 19.46], [2.04, 4.77, 19.78], [-2.04, 7.46, 19.78], [0.55, 2.08, 21.21], [-0.55, 10.15, 21.21], [-3.88, 5.54, 21.53], [-1.29, 8.23, 21.53], [2.33, 4.04, 22.31], [-2.33, 6.73, 22.31], [3.88, 5.22, 23.08], [1.29, 2.53, 23.08], [-0.55, 8.68, 23.4], [0.55, 0.61, 23.4], [-2.04, 5.99, 24.83], [2.04, 3.3, 24.83], [-1.3, 7.91, 25.15], [1.3, 5.22, 25.15], [0.26, 1.35, 25.9], [-0.26, 9.42, 25.91], [1.29, 2.85, 26.7], [-1.29, 5.54, 26.7], [2.03, 4.78, 27.07], [-2.03, 7.47, 27.07], [0.51, 2.08, 28.36], [-0.52, 10.2, 28.4], [-3.88, 5.62, 28.8], [-1.26, 8.32, 28.8], [2.3, 4.05, 29.65], [-2.3, 6.75, 29.67], [3.7, 5.22, 30.55], [1.36, 2.46, 30.43], [-0.53, 8.79, 31.14], [0.28, 0.82, 31.25], [0.54, 7.42, 6.74], [-0.54, 4.73, 6.74], [1.22, 5.58, 7.07], [-1.22, 2.89, 7.07], [-2.86, 4.04, 7.74], [2.85, 6.73, 7.74], [-1.31, 5.21, 8.56], [1.31, 7.9, 8.56], [-0.56, 3.27, 8.92], [0.55, 5.96, 8.92], [3.13, 5.99, 10.34], [-3.13, 3.3, 10.34], [-1.3, 2.52, 10.67], [-3.87, 5.21, 10.67], [0.26, 6.72, 11.44], [-0.26, 4.03, 11.44], [1.3, 8.23, 12.21], [3.88, 5.54, 12.21], [-3.14, 4.77, 12.54], [3.14, 7.46, 12.54], [0.55, 7.46, 13.97], [-0.55, 4.77, 13.97], [1.29, 5.54, 14.29], [-1.29, 2.85, 14.29], [-2.85, 4.04, 15.06], [2.85, 6.73, 15.06], [-1.29, 5.22, 15.84], [1.29, 7.91, 15.84], [-0.55, 3.3, 16.16], [0.55, 5.99, 16.16], [3.14, 5.99, 17.59], [-3.14, 3.3, 17.59], [-1.3, 2.53, 17.91], [-3.88, 5.22, 17.91], [0.26, 6.73, 18.68], [-0.26, 4.04, 18.68], [1.3, 8.23, 19.46], [3.88, 5.54, 19.46], [-3.14, 4.77, 19.78], [3.14, 7.46, 19.78], [0.55, 7.46, 21.21], [-0.55, 4.77, 21.21], [1.29, 5.54, 21.53], [-1.29, 2.85, 21.53], [-2.85, 4.04, 22.31], [2.85, 6.73, 22.31], [-1.29, 5.22, 23.08], [1.29, 7.91, 23.08], [-0.55, 3.3, 23.4], [0.55, 5.99, 23.4], [3.14, 5.99, 24.83], [-3.14, 3.3, 24.83], [-1.3, 2.53, 25.15], [-3.88, 5.22, 25.15], [0.26, 6.73, 25.92], [-0.26, 4.04, 25.91], [1.29, 8.24, 26.71], [3.89, 5.55, 26.71], [-3.14, 4.76, 27.07], [3.15, 7.47, 27.09], [0.53, 7.51, 28.41], [-0.52, 4.78, 28.38], [1.25, 5.63, 28.79], [-1.28, 2.89, 28.84], [-2.81, 4.07, 29.72], [2.77, 6.78, 29.73], [-1.3, 5.21, 30.52], [1.36, 7.95, 30.64], [-0.46, 3.42, 31.12], [0.35, 6.25, 31.28], [-3.29, 5.81, 43.66], [0.85, 2.59, 42.45], [-3.29, 5.82, 40.71], [0.85, 2.59, 39.18], [-3.28, 5.81, 37.53], [0.87, 2.59, 35.98], [-3.24, 5.81, 34.33], [0.73, 2.47, 32.8], [-0.18, 4.74, 43.66], [-1.22, 6.89, 42.45], [-0.19, 4.74, 40.71], [-1.22, 6.9, 39.18], [-0.19, 4.75, 37.53], [-1.21, 6.89, 35.85], [-0.17, 4.72, 34.36], [-1.24, 7.09, 32.45], [0.85, 7.96, 43.66], [-0.18, 10.12, 42.45], [0.85, 7.97, 40.71], [-0.19, 10.12, 39.18], [0.85, 7.96, 37.51], [-0.18, 10.11, 35.95], [0.88, 7.96, 34.29], [-0.07, 10.14, 32.7], [-1.22, 1.51, 43.66], [-2.26, 3.66, 42.45], [-1.22, 1.51, 40.71], [-2.26, 3.67, 39.18], [-1.22, 1.51, 37.53], [-2.24, 3.67, 35.91], [-1.25, 1.5, 34.36], [-2.1, 3.71, 32.55], [2.92, 3.66, 43.66], [1.89, 5.82, 42.45], [2.92, 3.66, 40.71], [1.88, 5.82, 39.18], [2.92, 3.66, 37.53], [1.88, 5.82, 35.9], [2.91, 3.67, 34.31], [1.92, 5.77, 32.59]], "relaxed_positions_A": [[0.54, 2.04, 6.74], [-0.54, 10.11, 6.74], [-3.96, 5.58, 7.07], [-1.22, 8.27, 7.07], [2.32, 4.04, 7.74], [-2.32, 6.73, 7.74], [3.86, 5.21, 8.56], [1.31, 2.52, 8.56], [-0.56, 8.65, 8.92], [0.55, 0.58, 8.92], [-2.05, 5.99, 10.34], [2.04, 3.3, 10.34], [-1.3, 7.9, 10.67], [1.3, 5.21, 10.67], [0.26, 1.34, 11.44], [-0.26, 9.41, 11.44], [1.3, 2.85, 12.21], [-1.3, 5.54, 12.21], [2.04, 4.77, 12.54], [-2.04, 7.46, 12.54], [0.55, 2.08, 13.97], [-0.55, 10.15, 13.97], [-3.88, 5.54, 14.29], [-1.29, 8.23, 14.29], [2.33, 4.04, 15.06], [-2.33, 6.73, 15.06], [3.88, 5.22, 15.84], [1.29, 2.53, 15.84], [-0.55, 8.68, 16.16], [0.55, 0.61, 16.16], [-2.04, 5.99, 17.59], [2.04, 3.3, 17.59], [-1.3, 7.91, 17.91], [1.3, 5.22, 17.91], [0.26, 1.34, 18.68], [-0.26, 9.42, 18.68], [1.3, 2.85, 19.46], [-1.3, 5.54, 19.46], [2.04, 4.77, 19.78], [-2.04, 7.46, 19.78], [0.55, 2.08, 21.21], [-0.55, 10.15, 21.21], [-3.88, 5.54, 21.53], [-1.29, 8.23, 21.53], [2.33, 4.04, 22.31], [-2.33, 6.73, 22.31], [3.88, 5.22, 23.08], [1.29, 2.53, 23.08], [-0.55, 8.68, 23.4], [0.55, 0.61, 23.4], [-2.04, 5.99, 24.83], [2.04, 3.3, 24.83], [-1.3, 7.91, 25.15], [1.3, 5.22, 25.15], [0.26, 1.35, 25.9], [-0.26, 9.42, 25.92], [1.28, 2.85, 26.7], [-1.29, 5.53, 26.7], [2.03, 4.77, 27.06], [-2.03, 7.46, 27.06], [0.51, 2.07, 28.36], [-0.53, 10.2, 28.4], [-3.89, 5.58, 28.78], [-1.27, 8.3, 28.77], [2.3, 4.03, 29.61], [-2.29, 6.73, 29.64], [3.72, 5.2, 30.48], [1.37, 2.45, 30.4], [-0.54, 8.75, 31.09], [0.33, 0.77, 31.16], [0.54, 7.42, 6.74], [-0.54, 4.73, 6.74], [1.22, 5.58, 7.07], [-1.22, 2.89, 7.07], [-2.86, 4.04, 7.74], [2.85, 6.73, 7.74], [-1.31, 5.21, 8.56], [1.31, 7.9, 8.56], [-0.56, 3.27, 8.92], [0.55, 5.96, 8.92], [3.13, 5.99, 10.34], [-3.13, 3.3, 10.34], [-1.3, 2.52, 10.67], [-3.87, 5.21, 10.67], [0.26, 6.72, 11.44], [-0.26, 4.03, 11.44], [1.3, 8.23, 12.21], [3.88, 5.54, 12.21], [-3.14, 4.77, 12.54], [3.14, 7.46, 12.54], [0.55, 7.46, 13.97], [-0.55, 4.77, 13.97], [1.29, 5.54, 14.29], [-1.29, 2.85, 14.29], [-2.85, 4.04, 15.06], [2.85, 6.73, 15.06], [-1.29, 5.22, 15.84], [1.29, 7.91, 15.84], [-0.55, 3.3, 16.16], [0.55, 5.99, 16.16], [3.14, 5.99, 17.59], [-3.14, 3.3, 17.59], [-1.3, 2.53, 17.91], [-3.88, 5.22, 17.91], [0.26, 6.73, 18.68], [-0.26, 4.04, 18.68], [1.3, 8.23, 19.46], [3.88, 5.54, 19.46], [-3.14, 4.77, 19.78], [3.14, 7.46, 19.78], [0.55, 7.46, 21.21], [-0.55, 4.77, 21.21], [1.29, 5.54, 21.53], [-1.29, 2.85, 21.53], [-2.85, 4.04, 22.31], [2.85, 6.73, 22.31], [-1.29, 5.22, 23.08], [1.29, 7.91, 23.08], [-0.55, 3.3, 23.4], [0.55, 5.99, 23.4], [3.14, 5.99, 24.83], [-3.14, 3.3, 24.83], [-1.3, 2.53, 25.15], [-3.88, 5.22, 25.15], [0.26, 6.73, 25.92], [-0.26, 4.03, 25.91], [1.28, 8.23, 26.71], [3.89, 5.55, 26.7], [-3.14, 4.75, 27.07], [3.14, 7.46, 27.08], [0.54, 7.52, 28.42], [-0.53, 4.78, 28.37], [1.25, 5.61, 28.78], [-1.28, 2.87, 28.83], [-2.8, 4.07, 29.71], [2.79, 6.78, 29.71], [-1.26, 5.2, 30.46], [1.38, 7.94, 30.64], [-0.46, 3.38, 31.01], [0.4, 6.2, 31.22], [-3.27, 5.8, 43.56], [0.87, 2.57, 42.35], [-3.27, 5.8, 40.61], [0.87, 2.58, 39.08], [-3.27, 5.8, 37.44], [0.88, 2.57, 35.9], [-3.23, 5.79, 34.26], [0.75, 2.45, 32.75], [-0.16, 4.72, 43.56], [-1.2, 6.88, 42.35], [-0.17, 4.73, 40.61], [-1.2, 6.88, 39.08], [-0.17, 4.73, 37.45], [-1.19, 6.89, 35.79], [-0.16, 4.71, 34.29], [-1.24, 7.06, 32.4], [0.87, 7.95, 43.56], [-0.16, 10.11, 42.35], [0.87, 7.95, 40.61], [-0.17, 10.11, 39.08], [0.87, 7.96, 37.44], [-0.16, 10.1, 35.87], [0.88, 7.95, 34.26], [-0.09, 10.12, 32.65], [-1.2, 1.49, 43.56], [-2.24, 3.65, 42.35], [-1.2, 1.5, 40.61], [-2.24, 3.65, 39.08], [-1.2, 1.5, 37.45], [-2.23, 3.66, 35.83], [-1.25, 1.5, 34.3], [-2.1, 3.71, 32.5], [2.94, 3.65, 43.56], [1.91, 5.8, 42.35], [2.94, 3.65, 40.61], [1.9, 5.81, 39.08], [2.94, 3.65, 37.45], [1.9, 5.8, 35.84], [2.92, 3.65, 34.27], [1.95, 5.75, 32.56]], "largest_force_eV_per_A": 0.026}, "run_times": ["structure search with the learned potential PET-MAD and D3 (180 atoms): 439 s on 16 vCPUs (AMD EPYC).", "r²SCAN+rVV10 potentials and edges of a bulk crystal in our DFT code (20 atoms): 10 s on 16 vCPUs (AMD EPYC).", "HSE06 band edges of a bulk crystal in our DFT code (20 atoms): 6 s on 60 vCPUs (AMD EPYC).", "r²SCAN+rVV10 relaxation of a slab in our DFT code, 3 runs (40 to 180 atoms): 81 to 366 s each on 16 vCPUs (AMD EPYC, Intel Xeon).", "r²SCAN+rVV10 single point of a slab in our DFT code, 3 runs (40 to 180 atoms): 43 to 442 s each on 16 vCPUs (AMD EPYC, Intel Xeon)."]}